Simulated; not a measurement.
{"material": "amorphous Si₆₂Sr₂₆Al₁₂ oxide", "family": "silicate, aluminate and oxynitride glasses", "design": {"Al": 12, "Mg": 0, "Sr": 26, "La": 0, "Y": 0, "Sc": 0, "Ta": 0, "Ti": 0, "nitrogen": 0}, "nominal_atomic_percent": {"Si": 23.13, "Sr": 9.7, "Al": 4.48, "O": 62.69}, "method": "One small cell of this glass, which a learned potential quenched from the melt. r²SCAN in the DFT code relaxed the atoms without spin, in a cell whose volume the potential had set, and HSE06 was run on the result. A gap lies between a cell's highest filled and lowest empty levels at Γ, so tail and defect states count. The formation energy is from the elements' crystals and O₂ and N₂ molecules, with no correction. The quench is many orders of magnitude faster than any real melt's, and the glass has no hydrogen or pores, so a deposited film may be denser or lighter. This composition may crystallise or unmix when it is really melted.", "check_against_measurements": "None of these values has been checked against measurements.", "atoms_in_the_cell": {"Al": 4, "O": 50, "Si": 18, "Sr": 8}, "shows_crystalline_order": false, "formation_energy_ev_per_atom": -3.08, "r2scan_gap_ev": 3.931, "hse06_gap_ev": 4.936, "relaxation": {"converged": true, "steps": 7, "energy_change_ev": -0.157, "largest_force_left_ev_per_angstrom": 0.049}, "structure_from_the_learned_potential": {"cubic_cell_side_angstrom": 10.575, "positions_angstrom": {"Al": [[3.181, 2.063, 1.977], [5.48, 2.889, 8.913], [9.213, 7.434, 2.06], [3.237, 7.776, 1.687]], "O": [[6.963, 5.796, 5.15], [7.276, 8.554, 5.537], [5.528, 7.567, 3.99], [1.321, 4.669, 5.491], [10.244, 6.012, 2.208], [1.965, 0.421, 8.832], [3.986, 6.249, 1.217], [7.09, 3.199, 5.714], [2.927, 7.526, 3.504], [4.513, 0.903, 2.161], [10.191, 8.843, 2.538], [10.572, 8.793, 8.918], [6.272, 1.719, 7.808], [9.311, 4.635, 5.536], [4.293, 5.199, 3.589], [8.157, 10.512, 2.617], [2.261, 2.196, 3.478], [8.634, 9.921, 7.338], [1.878, 8.136, 0.739], [8.606, 4.207, 1.171], [0.552, 4.227, 0.354], [8.337, 7.635, 0.615], [2.318, 1.326, 0.649], [7.514, 5.096, 7.512], [0.049, 3.408, 7.538], [5.469, 7.043, 7.771], [10.523, 3.473, 2.836], [4.199, 8.99, 6.562], [8.959, 0.981, 0.226], [8.076, 7.894, 8.589], [2.718, 7.304, 7.964], [3.906, 2.305, 9.26], [6.11, 4.647, 1.8], [6.713, 3.215, 10.131], [9.459, 10.039, 4.829], [6.503, 10.488, 0.598], [3.733, 3.612, 1.559], [0.15, 2.33, 5.12], [4.549, 8.97, 1.76], [6.766, 6.044, 9.763], [4.844, 1.75, 5.52], [8.24, 7.299, 3.482], [10.09, 7.877, 6.544], [4.244, 10.478, 10.134], [3.895, 6.415, 5.765], [7.083, 0.515, 5.581], [5.127, 4.442, 8.148], [9.476, 5.86, 9.514], [7.158, 2.167, 1.881], [0.124, 0.799, 2.936]], "Si": [[7.092, 3.591, 1.095], [3.058, 1.062, 9.779], [0.641, 2.224, 3.58], [7.059, 7.275, 4.525], [0.105, 3.746, 6.01], [10.191, 4.49, 1.604], [7.762, 0.779, 1.254], [8.177, 9.902, 5.786], [9.422, 8.5, 7.856], [9.625, 10.187, 3.221], [6.295, 1.85, 6.176], [7.753, 4.651, 5.971], [6.174, 5.655, 8.305], [4.026, 7.449, 7.069], [4.51, 4.931, 1.941], [4.921, 10.352, 1.057], [8.241, 6.796, 9.832], [4.141, 6.713, 4.185]], "Sr": [[3.492, 3.747, 5.554], [1.66, 9.409, 7.214], [4.851, 10.122, 4.368], [6.164, 9.65, 8.503], [9.386, 3.288, 9.427], [0.531, 10.111, 0.291], [0.34, 6.662, 4.596], [1.268, 6.396, 9.795]]}}, "structure_relaxed_by_dft": {"cubic_cell_side_angstrom": 10.575, "positions_angstrom": {"Al": [[3.143, 2.09, 1.941], [5.486, 2.907, 8.955], [9.219, 7.443, 2.051], [3.252, 7.802, 1.677]], "O": [[7.004, 5.792, 5.167], [7.261, 8.565, 5.513], [5.551, 7.529, 3.981], [1.315, 4.577, 5.542], [10.268, 6.039, 2.202], [1.96, 0.449, 8.787], [3.972, 6.257, 1.23], [7.067, 3.196, 5.755], [2.979, 7.573, 3.5], [4.469, 0.918, 2.149], [10.16, 8.885, 2.483], [0.022, 8.758, 8.895], [6.285, 1.725, 7.845], [9.326, 4.564, 5.583], [4.258, 5.181, 3.597], [8.088, 10.515, 2.604], [2.202, 2.192, 3.422], [8.67, 9.903, 7.321], [1.91, 8.188, 0.726], [8.598, 4.248, 1.168], [0.561, 4.22, 0.391], [8.371, 7.64, 0.592], [2.292, 1.352, 0.607], [7.541, 5.1, 7.528], [0.052, 3.222, 7.538], [5.498, 7.038, 7.736], [10.477, 3.51, 2.865], [4.214, 8.991, 6.512], [8.918, 0.972, 0.217], [8.09, 7.89, 8.584], [2.77, 7.307, 7.964], [3.906, 2.314, 9.238], [6.113, 4.696, 1.825], [6.703, 3.25, 10.167], [9.42, 10.043, 4.786], [6.461, 10.547, 0.585], [3.753, 3.619, 1.516], [0.13, 2.258, 5.102], [4.581, 8.983, 1.76], [6.779, 6.054, 9.76], [4.837, 1.75, 5.56], [8.258, 7.299, 3.486], [10.074, 7.827, 6.518], [4.201, 10.474, 10.13], [3.891, 6.417, 5.757], [7.08, 0.512, 5.628], [5.136, 4.45, 8.147], [9.509, 5.863, 9.485], [7.143, 2.2, 1.901], [0.038, 0.83, 2.879]], "Si": [[7.094, 3.628, 1.125], [3.035, 1.077, 9.752], [0.591, 2.228, 3.551], [7.075, 7.266, 4.519], [0.104, 3.63, 6.035], [10.185, 4.512, 1.611], [7.731, 0.817, 1.25], [8.177, 9.894, 5.785], [9.443, 8.464, 7.843], [9.569, 10.205, 3.181], [6.285, 1.844, 6.218], [7.769, 4.631, 5.998], [6.194, 5.659, 8.302], [4.055, 7.467, 7.051], [4.506, 4.935, 1.946], [4.884, 10.376, 1.046], [8.27, 6.772, 9.818], [4.147, 6.702, 4.178]], "Sr": [[3.537, 3.808, 5.72], [1.691, 9.398, 7.225], [4.905, 10.128, 4.334], [6.26, 9.698, 8.608], [9.41, 3.299, 9.448], [0.52, 10.117, 0.25], [0.27, 6.524, 4.645], [1.324, 6.387, 9.813]]}}, "run_times": ["a learned potential's quench at 7 K/ps in LAMMPS, 4 melts to a run, 4 runs (402 atoms): 2,720 to 2,979 s each on 4 vCPUs (AMD EPYC, Intel Xeon).", "a learned potential's quench of 6 small cells in LAMMPS (80 atoms): 176 s on 4 vCPUs (AMD EPYC).", "r²SCAN relaxation, 6 runs (78 to 83 atoms): 23 to 90 s each on 16 vCPUs (AMD EPYC, Intel Xeon).", "r²SCAN single point, 6 runs (78 to 83 atoms): 5 to 23 s each on 16 vCPUs (AMD EPYC, Intel Xeon).", "HSE06 single point, 6 runs (78 to 83 atoms): 12 to 50 s each on 16 vCPUs (AMD EPYC, Intel Xeon)."]}